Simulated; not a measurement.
{"series": "Thermal ALD on RuAl(100) with AlCl3 and then H2", "what_changes": "the metal's precursor", "about": "These values are gathered from the members' own records, and the series may have further members that aren't given here. A pair of members is compared in the methods that have both. The methods disagree on it if two put it in opposite orders, each by more than any stated margin, and it's otherwise too close to tell if one is within that margin. Signs are counted likewise. A percentage is null where the mean size is within the margin. Agreement between methods doesn't show that they're right.", "quantities": [{"quantity": "the lowest temperature at which the film grows, limited or not, in K", "methods_and_checks": ["Our own mean-field simulations of thermal ALD on one face of the film, every 25 °C from 50 to 650 °C, with rate constants from plane-wave DFT: rev-vdW-DF2's structures and vibrations, and each functional's single points. Doses are 10 Pa of the precursor for 2 s and 100 Pa of each co-reactant for 10 s. optB88-vdW is close kin to rev-vdW-DF2, and RPBE has no dispersion, which can give a molecule a false barrier to landing. The model has only the film's own surface and buries free carbon only where a quantity says so, so it can miss the decomposition that ends a real window. It assumes that by-products never return, so that an uphill cycle can run, that a dose of Si or B limits itself, and that just one layer of a compound film can react in a cycle, and mixes freely. It also assumes that H and a co-reactant's own species don't crowd the precursor's, though in DFT's layers they do. Many windows rest on that, so a note gives rev-vdW-DF2's value with shared crowding where it differs. Each cycle has its own list of steps, whose choice can change a carbon-bearing precursor's growth hundreds of times, and decide whether there is any. A full layer can jam, since a step's products need their whole size in it, which can give a false lack of growth. Growth can be very sensitive to those sizes: making one residue 7% smaller cut one cycle's a hundredfold, and giving fragments that differ only in H their own sizes, in place of one, moved some onsets by over 200 K, in several functionals alike. Growth counts as the film's where it's near its composition, the precursor doesn't go on depositing with its residues, and no one foreign solid stays favoured, with over one atom a nm² of its foreign elements on the face, through all the doses (in unlimited growth, the precursor's) of the last cycle, or of most of the last ones where they swing. One usually is after some dose, so a real film may be impure. Growth doesn't count as self-limited where a longer dose of the precursor, or of a co-reactant with Al or Zn, was found to raise the deposit steeply, to several layers. All four functionals put every checked deposition from a halide, a carbonyl or RuO4 too far uphill, by about half of its enthalpy's mean size, so a lack of growth, or etching, may be false even where they agree. This model missed our pass mark against published processes (70% of each outcome right, and temperatures within 50 K, better than guessing their median and 75% in order). So did an earlier version, whose cases guided its changes. It ran at its own doses, on flat faces, and is fitted to no case, but wasn't built blind to any. Growth counted, self-limited or not, at any temperature that the paper tried, unless one foreign solid stayed favoured. The figures are rev-vdW-DF2's. Its new cases are too few for a pass. Of 6 processes that grew the metal, it grew it in 3, but all of those are just old cases with one more dose. In 6 that grew an oxide or a nitride, it grew no metal, but nothing else either. For 7 precursors, its temperatures of decomposition were a mean 219 K from the published ones (42% of the absolute temperature; +162 K with its sign), or 120 K (23%; +40 K) if their carbon can become graphite, against 85 K for guessing their median. Many of the published ones are only upper bounds, and one is disputed. On the old cases, which are no test of the changes, it grew the metal in 19 of the 24 that did (RPBE in 4, and rev-vdW-DF2 in 2 if every adsorbate crowds every other), and wrongly in 3 of the 11 that didn't. It was off by 78 K (16%; +58 K) in 18 lowest reported temperatures of growth, against 47 K for guessing, and by 267 K (50%; +255 K) in 8 of decomposition, or 126 K (24%; +37 K) with graphite, against 86 K. Temperatures outside 50 to 650 °C count as those ends, and without graphite 9 of the 15 precursors didn't decompose below 650 °C. Most of the processes that grew the metal burn the ligands of Ru, Rh or Ir, and none confirms the model's growth from a chloride, or of a silicide or an aluminide. The model also missed our pass mark on published processes for Co, Cu, Ni, Pt, W and four nitrides, with no silicide or aluminide among them. They were listed beforehand, but the model was then changed after runs on closely related cycles, and a few weren't calculated. In rev-vdW-DF2 it grew the metal in 13 of 15 that did (7 if every adsorbate crowds every other, and 4 in RPBE), though two of those were only a Cu precursor's own decomposition. The count stayed at 13 until more of nitrogen's steps were added, which made it 14, but that came after these results had been seen, so the gain is no test. It grew the metal in just 2 of 12 more that had been set aside as poorer tests. It grew a conducting nitride in 2 of 10 that did, and only from 450 °C. Of 28 that gave an oxide, another nitride or nothing, it wrongly grew the conductor in 11 (4 with that crowding), and nothing in 14. With O₂ or O₃ as the only co-reactant, all 12 processes of Co, Cu, Ni and W really gave oxides, but it gave the metal in 7. It was off by a mean 122 K (23% of the absolute temperature; +89 K with its sign) in 11 lowest reported temperatures of growth, most of all on the nitrides, against 79 K for guessing their median. In 11 temperatures of decomposition, many only bounds and none on Cu or Ni, it was off by 264 K (51%; +264 K), or 135 K (26%; +84 K) with graphite, against 66 K. Those figures count as 650 °C the 2 that didn't grow below that, and the 7 that didn't decompose (1 with graphite)."], "members": [{"member": "Ru(C6H6)(chd)", "note": "None up to 923 K in rev-vdW-DF2, optB88-vdW and RPBE. The cycles already deposit from 698 K in rev-vdW-DF2 (solid C), and only the favouring of that solid keeps this from counting. How much of it would form wasn't calculated. Any metal from the precursor by itself grows at this compound face's rates, though it would soon cover the face, so such growth may be false. The precursor's carbon has no sink in the model's main runs, so any that stays shuts the face, and limits the growth by assumption. A lack of deposition by the precursor alone, or a window's upper end, is therefore no sign that it's stable. In the other limit, if its carbon can also become graphite with no barrier, which may be too easy, the precursor alone first goes on depositing at 475 °C in rev-vdW-DF2. Only bare C atoms and chains become graphite, so any other fragments can jam the face, and delay that by over 100 K.", "r²SCAN+rVV10": 848.0}, {"member": "Ru(CO)5", "note": "None up to 923 K in rev-vdW-DF2, r²SCAN+rVV10, optB88-vdW and RPBE. The cycles already deposit from 748 K in r²SCAN+rVV10 (solid C), and only the favouring of that solid keeps this from counting. How much of it would form wasn't calculated. Any metal from the precursor by itself grows at this compound face's rates, though it would soon cover the face, so such growth may be false. The precursor's carbon has no sink in the model's main runs, so any that stays shuts the face, and limits the growth by assumption. A lack of deposition by the precursor alone, or a window's upper end, is therefore no sign that it's stable. In the other limit, if its carbon can also become graphite with no barrier, which may be too easy, the precursor alone first goes on depositing at 425 °C in rev-vdW-DF2. Only bare C atoms and chains become graphite, so any other fragments can jam the face, and delay that by over 100 K."}, {"member": "Ru(EtCp)2", "note": "None up to 923 K in rev-vdW-DF2, r²SCAN+rVV10, optB88-vdW and RPBE. Its outcome depends on steps whose tops weren't found. The precursor's carbon has no sink in the model's main runs, so any that stays shuts the face, and limits the growth by assumption. A lack of deposition by the precursor alone, or a window's upper end, is therefore no sign that it's stable. In the other limit, if its carbon can also become graphite with no barrier, which may be too easy, the precursor alone still stops up to 650 °C in rev-vdW-DF2. Other residues, or fragments that don't reach bare C, can still shut the face, so that is no sign of stability either."}, {"member": "Ru(Me-amd)2(CO)2", "note": "None up to 923 K in rev-vdW-DF2, r²SCAN+rVV10, optB88-vdW and RPBE. Its outcome depends on steps whose tops weren't found. Any metal from the precursor by itself grows at this compound face's rates, though it would soon cover the face, so such growth may be false. As the precursor lands, a ligand already lets go of much of its hold on the metal, so its binding includes that, and its first barriers aren't those of the whole molecule. Whether a search finds such a form is partly chance, and can make similar precursors' binding differ by over 2 eV. The precursor's carbon has no sink in the model's main runs, so any that stays shuts the face, and limits the growth by assumption. A lack of deposition by the precursor alone, or a window's upper end, is therefore no sign that it's stable. In the other limit, if its carbon can also become graphite with no barrier, which may be too easy, the precursor alone first goes on depositing at 400 °C in rev-vdW-DF2. Only bare C atoms and chains become graphite, so any other fragments can jam the face, and delay that by over 100 K."}, {"member": "Ru(acac)2(CO)2", "note": "None up to 923 K in rev-vdW-DF2, r²SCAN+rVV10, optB88-vdW and RPBE. The cycles already deposit from 723 K in rev-vdW-DF2 (solid Al2O3) and 723 K in r²SCAN+rVV10 (solid Al2O3), and only the favouring of that solid keeps this from counting. How much of it would form wasn't calculated. As the precursor lands, a ligand already lets go of much of its hold on the metal, so its binding includes that, and its first barriers aren't those of the whole molecule. Whether a search finds such a form is partly chance, and can make similar precursors' binding differ by over 2 eV. The precursor's carbon has no sink in the model's main runs, so any that stays shuts the face, and limits the growth by assumption. A lack of deposition by the precursor alone, or a window's upper end, is therefore no sign that it's stable. In the other limit, if its carbon can also become graphite with no barrier, which may be too easy, the precursor alone still stops up to 650 °C in rev-vdW-DF2. Other residues, or fragments that don't reach bare C, can still shut the face, so that is no sign of stability either. Near or below the simulated amounts of O*, DFT's layers rebuild the face or react, so their saturation is unsure, and a real face may go on reacting."}, {"member": "Ru(acac)3", "note": "None up to 923 K in rev-vdW-DF2, r²SCAN+rVV10, optB88-vdW and RPBE. The cycles already deposit from 698 K in r²SCAN+rVV10 (solid Al2O3), and only the favouring of that solid keeps this from counting. How much of it would form wasn't calculated. The precursor's carbon has no sink in the model's main runs, so any that stays shuts the face, and limits the growth by assumption. A lack of deposition by the precursor alone, or a window's upper end, is therefore no sign that it's stable. In the other limit, if its carbon can also become graphite with no barrier, which may be too easy, the precursor alone still stops up to 650 °C in rev-vdW-DF2. Other residues, or fragments that don't reach bare C, can still shut the face, so that is no sign of stability either. Near or below the simulated amounts of O*, DFT's layers rebuild the face or react, so their saturation is unsure, and a real face may go on reacting."}, {"member": "Ru(chd)(CO)3", "note": "None up to 923 K in rev-vdW-DF2, r²SCAN+rVV10, optB88-vdW and RPBE. The cycles already deposit from 748 K in r²SCAN+rVV10 (solid Al2O3), and only the favouring of that solid keeps this from counting. How much of it would form wasn't calculated. Any metal from the precursor by itself grows at this compound face's rates, though it would soon cover the face, so such growth may be false. The precursor's carbon has no sink in the model's main runs, so any that stays shuts the face, and limits the growth by assumption. A lack of deposition by the precursor alone, or a window's upper end, is therefore no sign that it's stable. In the other limit, if its carbon can also become graphite with no barrier, which may be too easy, the precursor alone first goes on depositing at 425 °C in rev-vdW-DF2. Only bare C atoms and chains become graphite, so any other fragments can jam the face, and delay that by over 100 K."}, {"member": "Ru(dmbd)(CO)3", "note": "None up to 923 K in rev-vdW-DF2, r²SCAN+rVV10, optB88-vdW and RPBE. The cycles already deposit from 748 K in r²SCAN+rVV10 (solid C), and only the favouring of that solid keeps this from counting. How much of it would form wasn't calculated. Any metal from the precursor by itself grows at this compound face's rates, though it would soon cover the face, so such growth may be false. The precursor's carbon has no sink in the model's main runs, so any that stays shuts the face, and limits the growth by assumption. A lack of deposition by the precursor alone, or a window's upper end, is therefore no sign that it's stable. In the other limit, if its carbon can also become graphite with no barrier, which may be too easy, the precursor alone first goes on depositing at 425 °C in rev-vdW-DF2. Only bare C atoms and chains become graphite, so any other fragments can jam the face, and delay that by over 100 K."}, {"member": "Ru(tmm)(CO)3", "note": "None up to 923 K in rev-vdW-DF2, r²SCAN+rVV10, optB88-vdW and RPBE. How much of it would form wasn't calculated. Any metal from the precursor by itself grows at this compound face's rates, though it would soon cover the face, so such growth may be false. The precursor's carbon has no sink in the model's main runs, so any that stays shuts the face, and limits the growth by assumption. A lack of deposition by the precursor alone, or a window's upper end, is therefore no sign that it's stable. In the other limit, if its carbon can also become graphite with no barrier, which may be too easy, the precursor alone first goes on depositing at 400 °C in rev-vdW-DF2. Only bare C atoms and chains become graphite, so any other fragments can jam the face, and delay that by over 100 K. No calculated solid limits how fast AlHCl2 can leave, so that volatility is assumed. Growth counts as self-limited at 425 °C in r²SCAN+rVV10, though it's unlimited at a lower temperature. Only thresholds tell the two apart, so it may still rise in step with the dose."}, {"member": "Ru3(CO)12", "note": "None up to 923 K in rev-vdW-DF2, r²SCAN+rVV10, optB88-vdW and RPBE. The cycles already deposit from 748 K in r²SCAN+rVV10 (solid C), and only the favouring of that solid keeps this from counting. How much of it would form wasn't calculated. Any metal from the precursor by itself grows at this compound face's rates, though it would soon cover the face, so such growth may be false. The precursor's carbon has no sink in the model's main runs, so any that stays shuts the face, and limits the growth by assumption. A lack of deposition by the precursor alone, or a window's upper end, is therefore no sign that it's stable. In the other limit, if its carbon can also become graphite with no barrier, which may be too easy, the precursor alone first goes on depositing at 425 °C in rev-vdW-DF2. Only bare C atoms and chains become graphite, so any other fragments can jam the face, and delay that by over 100 K."}, {"member": "RuCl4", "note": "None up to 923 K in rev-vdW-DF2, r²SCAN+rVV10, optB88-vdW and RPBE. Any metal from the precursor by itself grows at this compound face's rates, though it would soon cover the face, so such growth may be false. RuCl3 (which is assumed to be as volatile as RuI3) leaves as fast as its vapour pressure in the model allows at 400 to 600 °C in rev-vdW-DF2; 350 to 600 °C in r²SCAN+rVV10; 425 to 650 °C in optB88-vdW. That rate is an upper bound, and the pressure can be several powers of ten off, so any etching, onset or end of growth there is unsure. Each functional takes free RuCl4 at its own lowest spin, with 0 unpaired electrons in rev-vdW-DF2, but 4 in r²SCAN+rVV10. On the face they all began from rev-vdW-DF2's spin, so one that favours another may bind it too weakly, by up to several tenths of an eV. Growth counts as self-limited at 525 to 650 °C in r²SCAN+rVV10, though it's unlimited at a lower temperature. Only thresholds tell the two apart, so it may still rise in step with the dose. "}, {"member": "RuCp2", "note": "None up to 923 K in rev-vdW-DF2, optB88-vdW and RPBE. The cycles already deposit from 823 K in r²SCAN+rVV10 (solid C), and only the favouring of that solid keeps this from counting. How much of it would form wasn't calculated. The precursor's carbon has no sink in the model's main runs, so any that stays shuts the face, and limits the growth by assumption. A lack of deposition by the precursor alone, or a window's upper end, is therefore no sign that it's stable. In the other limit, if its carbon can also become graphite with no barrier, which may be too easy, the precursor alone first goes on depositing at 525 °C in rev-vdW-DF2. Only bare C atoms and chains become graphite, so any other fragments can jam the face, and delay that by over 100 K.", "r²SCAN+rVV10": 898.0}, {"member": "RuF5", "note": "None up to 923 K in rev-vdW-DF2, r²SCAN+rVV10, optB88-vdW and RPBE. AlF or AlF3 or RuF4 (which is assumed to be as volatile as RhF4) leaves as fast as its vapour pressure in the model allows at 375 °C in rev-vdW-DF2; 150 to 175 and 475 to 525 °C in r²SCAN+rVV10; 150 to 175 and 425 °C in optB88-vdW. That rate is an upper bound, and the pressure can be several powers of ten off, so any etching, onset or end of growth there is unsure. Up to 400 °C the film is etched as RuCl3 (which is assumed to be as volatile as RuI3) in only some functionals (400 °C in RPBE), so that may be their error. Near or below the simulated amounts of F*, DFT's layers rebuild the face or react, so their saturation is unsure, and a real face may go on reacting."}, {"member": "RuH2(PF3)4", "note": "None up to 923 K in rev-vdW-DF2, r²SCAN+rVV10, optB88-vdW and RPBE. Any metal from the precursor by itself grows at this compound face's rates, though it would soon cover the face, so such growth may be false. AlF3 leaves as fast as its vapour pressure in the model allows at 425 °C in optB88-vdW. That rate is an upper bound, and the pressure can be several powers of ten off, so any etching, onset or end of growth there is unsure."}, {"member": "RuO4", "note": "None up to 923 K in rev-vdW-DF2, r²SCAN+rVV10, optB88-vdW and RPBE. The cycles already deposit from 773 K in r²SCAN+rVV10 (solid Al2O3), and only the favouring of that solid keeps this from counting. How much of it would form wasn't calculated. RuO3 leaves as fast as its vapour pressure in the model allows at 425 to 475 °C in rev-vdW-DF2; 650 °C in r²SCAN+rVV10. That rate is an upper bound, and the pressure can be several powers of ten off, so any etching, onset or end of growth there is unsure. Near or below the simulated amounts of O*, DFT's layers rebuild the face or react, so their saturation is unsure, and a real face may go on reacting."}, {"member": "[RuCl2(CO)3]2", "note": "None up to 923 K in rev-vdW-DF2, optB88-vdW and RPBE. Any metal from the precursor by itself grows at this compound face's rates, though it would soon cover the face, so such growth may be false. The precursor's carbon has no sink in the model's main runs, so any that stays shuts the face, and limits the growth by assumption. A lack of deposition by the precursor alone, or a window's upper end, is therefore no sign that it's stable. In the other limit, if its carbon can also become graphite with no barrier, which may be too easy, the precursor alone first goes on depositing at 475 °C in rev-vdW-DF2. Only bare C atoms and chains become graphite, so any other fragments can jam the face, and delay that by over 100 K.", "r²SCAN+rVV10": 773.0}]}, {"quantity": "the lowest temperature at which the precursor by itself goes on depositing its metal, or a carbide, nitride, oxide or phosphide of it, in K", "methods_and_checks": ["Our own mean-field simulations of thermal ALD on one face of the film, every 25 °C from 50 to 650 °C, with rate constants from plane-wave DFT: rev-vdW-DF2's structures and vibrations, and each functional's single points. Doses are 10 Pa of the precursor for 2 s and 100 Pa of each co-reactant for 10 s. optB88-vdW is close kin to rev-vdW-DF2, and RPBE has no dispersion, which can give a molecule a false barrier to landing. The model has only the film's own surface and buries free carbon only where a quantity says so, so it can miss the decomposition that ends a real window. It assumes that by-products never return, so that an uphill cycle can run, that a dose of Si or B limits itself, and that just one layer of a compound film can react in a cycle, and mixes freely. It also assumes that H and a co-reactant's own species don't crowd the precursor's, though in DFT's layers they do. Many windows rest on that, so a note gives rev-vdW-DF2's value with shared crowding where it differs. Each cycle has its own list of steps, whose choice can change a carbon-bearing precursor's growth hundreds of times, and decide whether there is any. A full layer can jam, since a step's products need their whole size in it, which can give a false lack of growth. Growth can be very sensitive to those sizes: making one residue 7% smaller cut one cycle's a hundredfold, and giving fragments that differ only in H their own sizes, in place of one, moved some onsets by over 200 K, in several functionals alike. Growth counts as the film's where it's near its composition, the precursor doesn't go on depositing with its residues, and no one foreign solid stays favoured, with over one atom a nm² of its foreign elements on the face, through all the doses (in unlimited growth, the precursor's) of the last cycle, or of most of the last ones where they swing. One usually is after some dose, so a real film may be impure. Growth doesn't count as self-limited where a longer dose of the precursor, or of a co-reactant with Al or Zn, was found to raise the deposit steeply, to several layers. All four functionals put every checked deposition from a halide, a carbonyl or RuO4 too far uphill, by about half of its enthalpy's mean size, so a lack of growth, or etching, may be false even where they agree. This model missed our pass mark against published processes (70% of each outcome right, and temperatures within 50 K, better than guessing their median and 75% in order). So did an earlier version, whose cases guided its changes. It ran at its own doses, on flat faces, and is fitted to no case, but wasn't built blind to any. Growth counted, self-limited or not, at any temperature that the paper tried, unless one foreign solid stayed favoured. The figures are rev-vdW-DF2's. Its new cases are too few for a pass. Of 6 processes that grew the metal, it grew it in 3, but all of those are just old cases with one more dose. In 6 that grew an oxide or a nitride, it grew no metal, but nothing else either. For 7 precursors, its temperatures of decomposition were a mean 219 K from the published ones (42% of the absolute temperature; +162 K with its sign), or 120 K (23%; +40 K) if their carbon can become graphite, against 85 K for guessing their median. Many of the published ones are only upper bounds, and one is disputed. On the old cases, which are no test of the changes, it grew the metal in 19 of the 24 that did (RPBE in 4, and rev-vdW-DF2 in 2 if every adsorbate crowds every other), and wrongly in 3 of the 11 that didn't. It was off by 78 K (16%; +58 K) in 18 lowest reported temperatures of growth, against 47 K for guessing, and by 267 K (50%; +255 K) in 8 of decomposition, or 126 K (24%; +37 K) with graphite, against 86 K. Temperatures outside 50 to 650 °C count as those ends, and without graphite 9 of the 15 precursors didn't decompose below 650 °C. Most of the processes that grew the metal burn the ligands of Ru, Rh or Ir, and none confirms the model's growth from a chloride, or of a silicide or an aluminide. The model also missed our pass mark on published processes for Co, Cu, Ni, Pt, W and four nitrides, with no silicide or aluminide among them. They were listed beforehand, but the model was then changed after runs on closely related cycles, and a few weren't calculated. In rev-vdW-DF2 it grew the metal in 13 of 15 that did (7 if every adsorbate crowds every other, and 4 in RPBE), though two of those were only a Cu precursor's own decomposition. The count stayed at 13 until more of nitrogen's steps were added, which made it 14, but that came after these results had been seen, so the gain is no test. It grew the metal in just 2 of 12 more that had been set aside as poorer tests. It grew a conducting nitride in 2 of 10 that did, and only from 450 °C. Of 28 that gave an oxide, another nitride or nothing, it wrongly grew the conductor in 11 (4 with that crowding), and nothing in 14. With O₂ or O₃ as the only co-reactant, all 12 processes of Co, Cu, Ni and W really gave oxides, but it gave the metal in 7. It was off by a mean 122 K (23% of the absolute temperature; +89 K with its sign) in 11 lowest reported temperatures of growth, most of all on the nitrides, against 79 K for guessing their median. In 11 temperatures of decomposition, many only bounds and none on Cu or Ni, it was off by 264 K (51%; +264 K), or 135 K (26%; +84 K) with graphite, against 66 K. Those figures count as 650 °C the 2 that didn't grow below that, and the 7 that didn't decompose (1 with graphite)."], "members": [{"member": "Ru(C6H6)(chd)", "note": "No temperature can be given in r²SCAN+rVV10 and RPBE. Any metal from the precursor by itself grows at this compound face's rates, though it would soon cover the face, so such growth may be false. The precursor's carbon has no sink in the model's main runs, so any that stays shuts the face, and limits the growth by assumption. A lack of deposition by the precursor alone, or a window's upper end, is therefore no sign that it's stable. In the other limit, if its carbon can also become graphite with no barrier, which may be too easy, the precursor alone first goes on depositing at 475 °C in rev-vdW-DF2. Only bare C atoms and chains become graphite, so any other fragments can jam the face, and delay that by over 100 K.", "rev-vdW-DF2": 873.0, "optB88-vdW": 848.0}, {"member": "Ru(CO)5", "note": "Any metal from the precursor by itself grows at this compound face's rates, though it would soon cover the face, so such growth may be false. The precursor's carbon has no sink in the model's main runs, so any that stays shuts the face, and limits the growth by assumption. A lack of deposition by the precursor alone, or a window's upper end, is therefore no sign that it's stable. In the other limit, if its carbon can also become graphite with no barrier, which may be too easy, the precursor alone first goes on depositing at 425 °C in rev-vdW-DF2. Only bare C atoms and chains become graphite, so any other fragments can jam the face, and delay that by over 100 K.", "rev-vdW-DF2": 698.0, "r²SCAN+rVV10": 773.0, "optB88-vdW": 698.0, "RPBE": 798.0}, {"member": "Ru(EtCp)2", "note": "No temperature can be given in rev-vdW-DF2, r²SCAN+rVV10, optB88-vdW and RPBE. Its outcome depends on steps whose tops weren't found. The precursor's carbon has no sink in the model's main runs, so any that stays shuts the face, and limits the growth by assumption. A lack of deposition by the precursor alone, or a window's upper end, is therefore no sign that it's stable. In the other limit, if its carbon can also become graphite with no barrier, which may be too easy, the precursor alone still stops up to 650 °C in rev-vdW-DF2. Other residues, or fragments that don't reach bare C, can still shut the face, so that is no sign of stability either."}, {"member": "Ru(Me-amd)2(CO)2", "note": "No temperature can be given in RPBE. Its outcome depends on steps whose tops weren't found. Any metal from the precursor by itself grows at this compound face's rates, though it would soon cover the face, so such growth may be false. As the precursor lands, a ligand already lets go of much of its hold on the metal, so its binding includes that, and its first barriers aren't those of the whole molecule. Whether a search finds such a form is partly chance, and can make similar precursors' binding differ by over 2 eV. The precursor's carbon has no sink in the model's main runs, so any that stays shuts the face, and limits the growth by assumption. A lack of deposition by the precursor alone, or a window's upper end, is therefore no sign that it's stable. In the other limit, if its carbon can also become graphite with no barrier, which may be too easy, the precursor alone first goes on depositing at 400 °C in rev-vdW-DF2. Only bare C atoms and chains become graphite, so any other fragments can jam the face, and delay that by over 100 K.", "rev-vdW-DF2": 673.0, "r²SCAN+rVV10": 723.0, "optB88-vdW": 698.0}, {"member": "Ru(acac)2(CO)2", "note": "No temperature can be given in rev-vdW-DF2, r²SCAN+rVV10, optB88-vdW and RPBE. As the precursor lands, a ligand already lets go of much of its hold on the metal, so its binding includes that, and its first barriers aren't those of the whole molecule. Whether a search finds such a form is partly chance, and can make similar precursors' binding differ by over 2 eV. The precursor's carbon has no sink in the model's main runs, so any that stays shuts the face, and limits the growth by assumption. A lack of deposition by the precursor alone, or a window's upper end, is therefore no sign that it's stable. In the other limit, if its carbon can also become graphite with no barrier, which may be too easy, the precursor alone still stops up to 650 °C in rev-vdW-DF2. Other residues, or fragments that don't reach bare C, can still shut the face, so that is no sign of stability either. Near or below the simulated amounts of O*, DFT's layers rebuild the face or react, so their saturation is unsure, and a real face may go on reacting."}, {"member": "Ru(acac)3", "note": "No temperature can be given in rev-vdW-DF2, r²SCAN+rVV10, optB88-vdW and RPBE. The precursor's carbon has no sink in the model's main runs, so any that stays shuts the face, and limits the growth by assumption. A lack of deposition by the precursor alone, or a window's upper end, is therefore no sign that it's stable. In the other limit, if its carbon can also become graphite with no barrier, which may be too easy, the precursor alone still stops up to 650 °C in rev-vdW-DF2. Other residues, or fragments that don't reach bare C, can still shut the face, so that is no sign of stability either. Near or below the simulated amounts of O*, DFT's layers rebuild the face or react, so their saturation is unsure, and a real face may go on reacting."}, {"member": "Ru(chd)(CO)3", "note": "No temperature can be given in RPBE. Any metal from the precursor by itself grows at this compound face's rates, though it would soon cover the face, so such growth may be false. The precursor's carbon has no sink in the model's main runs, so any that stays shuts the face, and limits the growth by assumption. A lack of deposition by the precursor alone, or a window's upper end, is therefore no sign that it's stable. In the other limit, if its carbon can also become graphite with no barrier, which may be too easy, the precursor alone first goes on depositing at 425 °C in rev-vdW-DF2. Only bare C atoms and chains become graphite, so any other fragments can jam the face, and delay that by over 100 K.", "rev-vdW-DF2": 698.0, "r²SCAN+rVV10": 773.0, "optB88-vdW": 698.0}, {"member": "Ru(dmbd)(CO)3", "note": "No temperature can be given in RPBE. Any metal from the precursor by itself grows at this compound face's rates, though it would soon cover the face, so such growth may be false. The precursor's carbon has no sink in the model's main runs, so any that stays shuts the face, and limits the growth by assumption. A lack of deposition by the precursor alone, or a window's upper end, is therefore no sign that it's stable. In the other limit, if its carbon can also become graphite with no barrier, which may be too easy, the precursor alone first goes on depositing at 425 °C in rev-vdW-DF2. Only bare C atoms and chains become graphite, so any other fragments can jam the face, and delay that by over 100 K.", "rev-vdW-DF2": 698.0, "r²SCAN+rVV10": 773.0, "optB88-vdW": 698.0}, {"member": "Ru(tmm)(CO)3", "note": "With shared crowding, 698 K. Any metal from the precursor by itself grows at this compound face's rates, though it would soon cover the face, so such growth may be false. The precursor's carbon has no sink in the model's main runs, so any that stays shuts the face, and limits the growth by assumption. A lack of deposition by the precursor alone, or a window's upper end, is therefore no sign that it's stable. In the other limit, if its carbon can also become graphite with no barrier, which may be too easy, the precursor alone first goes on depositing at 400 °C in rev-vdW-DF2. Only bare C atoms and chains become graphite, so any other fragments can jam the face, and delay that by over 100 K.", "rev-vdW-DF2": 673.0, "r²SCAN+rVV10": 698.0, "optB88-vdW": 698.0, "RPBE": 823.0}, {"member": "Ru3(CO)12", "note": "Any metal from the precursor by itself grows at this compound face's rates, though it would soon cover the face, so such growth may be false. The precursor's carbon has no sink in the model's main runs, so any that stays shuts the face, and limits the growth by assumption. A lack of deposition by the precursor alone, or a window's upper end, is therefore no sign that it's stable. In the other limit, if its carbon can also become graphite with no barrier, which may be too easy, the precursor alone first goes on depositing at 425 °C in rev-vdW-DF2. Only bare C atoms and chains become graphite, so any other fragments can jam the face, and delay that by over 100 K.", "rev-vdW-DF2": 698.0, "r²SCAN+rVV10": 773.0, "optB88-vdW": 698.0, "RPBE": 798.0}, {"member": "RuCl4", "note": "Any metal from the precursor by itself grows at this compound face's rates, though it would soon cover the face, so such growth may be false. RuCl3 (which is assumed to be as volatile as RuI3) leaves as fast as its vapour pressure in the model allows at 400 to 600 °C in rev-vdW-DF2; 350 to 600 °C in r²SCAN+rVV10; 425 to 650 °C in optB88-vdW. That rate is an upper bound, and the pressure can be several powers of ten off, so any etching, onset or end of growth there is unsure. Each functional takes free RuCl4 at its own lowest spin, with 0 unpaired electrons in rev-vdW-DF2, but 4 in r²SCAN+rVV10. On the face they all began from rev-vdW-DF2's spin, so one that favours another may bind it too weakly, by up to several tenths of an eV.", "rev-vdW-DF2": 548.0, "optB88-vdW": 548.0, "RPBE": 473.0}, {"member": "RuCp2", "note": "No temperature can be given in rev-vdW-DF2, r²SCAN+rVV10, optB88-vdW and RPBE. The precursor's carbon has no sink in the model's main runs, so any that stays shuts the face, and limits the growth by assumption. A lack of deposition by the precursor alone, or a window's upper end, is therefore no sign that it's stable. In the other limit, if its carbon can also become graphite with no barrier, which may be too easy, the precursor alone first goes on depositing at 525 °C in rev-vdW-DF2. Only bare C atoms and chains become graphite, so any other fragments can jam the face, and delay that by over 100 K."}, {"member": "RuF5", "note": "None up to 923 K in rev-vdW-DF2, r²SCAN+rVV10, optB88-vdW and RPBE. AlF or AlF3 or RuF4 (which is assumed to be as volatile as RhF4) leaves as fast as its vapour pressure in the model allows at 375 °C in rev-vdW-DF2; 175 and 475 to 525 °C in r²SCAN+rVV10; 150 to 175 and 425 °C in optB88-vdW. That rate is an upper bound, and the pressure can be several powers of ten off, so any etching, onset or end of growth there is unsure. Near or below the simulated amounts of F*, DFT's layers rebuild the face or react, so their saturation is unsure, and a real face may go on reacting."}, {"member": "RuH2(PF3)4", "note": "None up to 923 K in RPBE. With shared crowding, 698 K. Any metal from the precursor by itself grows at this compound face's rates, though it would soon cover the face, so such growth may be false. AlF3 leaves as fast as its vapour pressure in the model allows at 425 °C in optB88-vdW. That rate is an upper bound, and the pressure can be several powers of ten off, so any etching, onset or end of growth there is unsure.", "rev-vdW-DF2": 673.0, "r²SCAN+rVV10": 723.0, "optB88-vdW": 798.0}, {"member": "RuO4", "note": "None up to 923 K in rev-vdW-DF2, r²SCAN+rVV10, optB88-vdW and RPBE. Near or below the simulated amounts of O*, DFT's layers rebuild the face or react, so their saturation is unsure, and a real face may go on reacting."}, {"member": "[RuCl2(CO)3]2", "note": "Any metal from the precursor by itself grows at this compound face's rates, though it would soon cover the face, so such growth may be false. The precursor's carbon has no sink in the model's main runs, so any that stays shuts the face, and limits the growth by assumption. A lack of deposition by the precursor alone, or a window's upper end, is therefore no sign that it's stable. In the other limit, if its carbon can also become graphite with no barrier, which may be too easy, the precursor alone first goes on depositing at 475 °C in rev-vdW-DF2. Only bare C atoms and chains become graphite, so any other fragments can jam the face, and delay that by over 100 K.", "rev-vdW-DF2": 748.0, "r²SCAN+rVV10": 798.0, "optB88-vdW": 798.0, "RPBE": 848.0}]}, {"quantity": "the lowest temperature at which one dose of the precursor by itself leaves a C atom a nm² in broken ligands, in K", "methods_and_checks": ["Our own mean-field simulations of thermal ALD on one face of the film, every 25 °C from 50 to 650 °C, with rate constants from plane-wave DFT: rev-vdW-DF2's structures and vibrations, and each functional's single points. Doses are 10 Pa of the precursor for 2 s and 100 Pa of each co-reactant for 10 s. optB88-vdW is close kin to rev-vdW-DF2, and RPBE has no dispersion, which can give a molecule a false barrier to landing. The model has only the film's own surface and buries free carbon only where a quantity says so, so it can miss the decomposition that ends a real window. It assumes that by-products never return, so that an uphill cycle can run, that a dose of Si or B limits itself, and that just one layer of a compound film can react in a cycle, and mixes freely. It also assumes that H and a co-reactant's own species don't crowd the precursor's, though in DFT's layers they do. Many windows rest on that, so a note gives rev-vdW-DF2's value with shared crowding where it differs. Each cycle has its own list of steps, whose choice can change a carbon-bearing precursor's growth hundreds of times, and decide whether there is any. A full layer can jam, since a step's products need their whole size in it, which can give a false lack of growth. Growth can be very sensitive to those sizes: making one residue 7% smaller cut one cycle's a hundredfold, and giving fragments that differ only in H their own sizes, in place of one, moved some onsets by over 200 K, in several functionals alike. Growth counts as the film's where it's near its composition, the precursor doesn't go on depositing with its residues, and no one foreign solid stays favoured, with over one atom a nm² of its foreign elements on the face, through all the doses (in unlimited growth, the precursor's) of the last cycle, or of most of the last ones where they swing. One usually is after some dose, so a real film may be impure. Growth doesn't count as self-limited where a longer dose of the precursor, or of a co-reactant with Al or Zn, was found to raise the deposit steeply, to several layers. All four functionals put every checked deposition from a halide, a carbonyl or RuO4 too far uphill, by about half of its enthalpy's mean size, so a lack of growth, or etching, may be false even where they agree. This model missed our pass mark against published processes (70% of each outcome right, and temperatures within 50 K, better than guessing their median and 75% in order). So did an earlier version, whose cases guided its changes. It ran at its own doses, on flat faces, and is fitted to no case, but wasn't built blind to any. Growth counted, self-limited or not, at any temperature that the paper tried, unless one foreign solid stayed favoured. The figures are rev-vdW-DF2's. Its new cases are too few for a pass. Of 6 processes that grew the metal, it grew it in 3, but all of those are just old cases with one more dose. In 6 that grew an oxide or a nitride, it grew no metal, but nothing else either. For 7 precursors, its temperatures of decomposition were a mean 219 K from the published ones (42% of the absolute temperature; +162 K with its sign), or 120 K (23%; +40 K) if their carbon can become graphite, against 85 K for guessing their median. Many of the published ones are only upper bounds, and one is disputed. On the old cases, which are no test of the changes, it grew the metal in 19 of the 24 that did (RPBE in 4, and rev-vdW-DF2 in 2 if every adsorbate crowds every other), and wrongly in 3 of the 11 that didn't. It was off by 78 K (16%; +58 K) in 18 lowest reported temperatures of growth, against 47 K for guessing, and by 267 K (50%; +255 K) in 8 of decomposition, or 126 K (24%; +37 K) with graphite, against 86 K. Temperatures outside 50 to 650 °C count as those ends, and without graphite 9 of the 15 precursors didn't decompose below 650 °C. Most of the processes that grew the metal burn the ligands of Ru, Rh or Ir, and none confirms the model's growth from a chloride, or of a silicide or an aluminide. The model also missed our pass mark on published processes for Co, Cu, Ni, Pt, W and four nitrides, with no silicide or aluminide among them. They were listed beforehand, but the model was then changed after runs on closely related cycles, and a few weren't calculated. In rev-vdW-DF2 it grew the metal in 13 of 15 that did (7 if every adsorbate crowds every other, and 4 in RPBE), though two of those were only a Cu precursor's own decomposition. The count stayed at 13 until more of nitrogen's steps were added, which made it 14, but that came after these results had been seen, so the gain is no test. It grew the metal in just 2 of 12 more that had been set aside as poorer tests. It grew a conducting nitride in 2 of 10 that did, and only from 450 °C. Of 28 that gave an oxide, another nitride or nothing, it wrongly grew the conductor in 11 (4 with that crowding), and nothing in 14. With O₂ or O₃ as the only co-reactant, all 12 processes of Co, Cu, Ni and W really gave oxides, but it gave the metal in 7. It was off by a mean 122 K (23% of the absolute temperature; +89 K with its sign) in 11 lowest reported temperatures of growth, most of all on the nitrides, against 79 K for guessing their median. In 11 temperatures of decomposition, many only bounds and none on Cu or Ni, it was off by 264 K (51%; +264 K), or 135 K (26%; +84 K) with graphite, against 66 K. Those figures count as 650 °C the 2 that didn't grow below that, and the 7 that didn't decompose (1 with graphite)."], "members": [{"member": "Ru(C6H6)(chd)", "note": "None up to 923 K in RPBE. Perhaps lower in rev-vdW-DF2 and optB88-vdW. Any metal from the precursor by itself grows at this compound face's rates, though it would soon cover the face, so such growth may be false. The precursor's carbon has no sink in the model's main runs, so any that stays shuts the face, and limits the growth by assumption. A lack of deposition by the precursor alone, or a window's upper end, is therefore no sign that it's stable. In the other limit, if its carbon can also become graphite with no barrier, which may be too easy, the precursor alone first goes on depositing at 475 °C in rev-vdW-DF2. Only bare C atoms and chains become graphite, so any other fragments can jam the face, and delay that by over 100 K.", "rev-vdW-DF2": 323.0, "r²SCAN+rVV10": 848.0, "optB88-vdW": 323.0}, {"member": "Ru(CO)5", "note": "None up to 923 K in rev-vdW-DF2, r²SCAN+rVV10, optB88-vdW and RPBE. Any metal from the precursor by itself grows at this compound face's rates, though it would soon cover the face, so such growth may be false. The precursor's carbon has no sink in the model's main runs, so any that stays shuts the face, and limits the growth by assumption. A lack of deposition by the precursor alone, or a window's upper end, is therefore no sign that it's stable. In the other limit, if its carbon can also become graphite with no barrier, which may be too easy, the precursor alone first goes on depositing at 425 °C in rev-vdW-DF2. Only bare C atoms and chains become graphite, so any other fragments can jam the face, and delay that by over 100 K."}, {"member": "Ru(EtCp)2", "note": "None up to 923 K in rev-vdW-DF2, r²SCAN+rVV10, optB88-vdW and RPBE. Its outcome depends on steps whose tops weren't found. The precursor's carbon has no sink in the model's main runs, so any that stays shuts the face, and limits the growth by assumption. A lack of deposition by the precursor alone, or a window's upper end, is therefore no sign that it's stable. In the other limit, if its carbon can also become graphite with no barrier, which may be too easy, the precursor alone still stops up to 650 °C in rev-vdW-DF2. Other residues, or fragments that don't reach bare C, can still shut the face, so that is no sign of stability either."}, {"member": "Ru(Me-amd)2(CO)2", "note": "None up to 923 K in RPBE. Its outcome depends on steps whose tops weren't found. Any metal from the precursor by itself grows at this compound face's rates, though it would soon cover the face, so such growth may be false. As the precursor lands, a ligand already lets go of much of its hold on the metal, so its binding includes that, and its first barriers aren't those of the whole molecule. Whether a search finds such a form is partly chance, and can make similar precursors' binding differ by over 2 eV. The precursor's carbon has no sink in the model's main runs, so any that stays shuts the face, and limits the growth by assumption. A lack of deposition by the precursor alone, or a window's upper end, is therefore no sign that it's stable. In the other limit, if its carbon can also become graphite with no barrier, which may be too easy, the precursor alone first goes on depositing at 400 °C in rev-vdW-DF2. Only bare C atoms and chains become graphite, so any other fragments can jam the face, and delay that by over 100 K.", "rev-vdW-DF2": 523.0, "optB88-vdW": 548.0}, {"member": "Ru(acac)2(CO)2", "note": "Perhaps lower in rev-vdW-DF2, r²SCAN+rVV10, optB88-vdW and RPBE. As the precursor lands, a ligand already lets go of much of its hold on the metal, so its binding includes that, and its first barriers aren't those of the whole molecule. Whether a search finds such a form is partly chance, and can make similar precursors' binding differ by over 2 eV. The precursor's carbon has no sink in the model's main runs, so any that stays shuts the face, and limits the growth by assumption. A lack of deposition by the precursor alone, or a window's upper end, is therefore no sign that it's stable. In the other limit, if its carbon can also become graphite with no barrier, which may be too easy, the precursor alone still stops up to 650 °C in rev-vdW-DF2. Other residues, or fragments that don't reach bare C, can still shut the face, so that is no sign of stability either. Near or below the simulated amounts of O*, DFT's layers rebuild the face or react, so their saturation is unsure, and a real face may go on reacting.", "rev-vdW-DF2": 323.0, "r²SCAN+rVV10": 323.0, "optB88-vdW": 323.0, "RPBE": 323.0}, {"member": "Ru(acac)3", "note": "Perhaps lower in rev-vdW-DF2, r²SCAN+rVV10 and optB88-vdW. The precursor's carbon has no sink in the model's main runs, so any that stays shuts the face, and limits the growth by assumption. A lack of deposition by the precursor alone, or a window's upper end, is therefore no sign that it's stable. In the other limit, if its carbon can also become graphite with no barrier, which may be too easy, the precursor alone still stops up to 650 °C in rev-vdW-DF2. Other residues, or fragments that don't reach bare C, can still shut the face, so that is no sign of stability either. Near or below the simulated amounts of O*, DFT's layers rebuild the face or react, so their saturation is unsure, and a real face may go on reacting.", "rev-vdW-DF2": 323.0, "r²SCAN+rVV10": 323.0, "optB88-vdW": 323.0, "RPBE": 348.0}, {"member": "Ru(chd)(CO)3", "note": "None up to 923 K in rev-vdW-DF2, r²SCAN+rVV10, optB88-vdW and RPBE. Any metal from the precursor by itself grows at this compound face's rates, though it would soon cover the face, so such growth may be false. The precursor's carbon has no sink in the model's main runs, so any that stays shuts the face, and limits the growth by assumption. A lack of deposition by the precursor alone, or a window's upper end, is therefore no sign that it's stable. In the other limit, if its carbon can also become graphite with no barrier, which may be too easy, the precursor alone first goes on depositing at 425 °C in rev-vdW-DF2. Only bare C atoms and chains become graphite, so any other fragments can jam the face, and delay that by over 100 K."}, {"member": "Ru(dmbd)(CO)3", "note": "None up to 923 K in RPBE. Any metal from the precursor by itself grows at this compound face's rates, though it would soon cover the face, so such growth may be false. The precursor's carbon has no sink in the model's main runs, so any that stays shuts the face, and limits the growth by assumption. A lack of deposition by the precursor alone, or a window's upper end, is therefore no sign that it's stable. In the other limit, if its carbon can also become graphite with no barrier, which may be too easy, the precursor alone first goes on depositing at 425 °C in rev-vdW-DF2. Only bare C atoms and chains become graphite, so any other fragments can jam the face, and delay that by over 100 K."}, {"member": "Ru(tmm)(CO)3", "note": "None up to 923 K in RPBE. With shared crowding, 673 K. Any metal from the precursor by itself grows at this compound face's rates, though it would soon cover the face, so such growth may be false. The precursor's carbon has no sink in the model's main runs, so any that stays shuts the face, and limits the growth by assumption. A lack of deposition by the precursor alone, or a window's upper end, is therefore no sign that it's stable. In the other limit, if its carbon can also become graphite with no barrier, which may be too easy, the precursor alone first goes on depositing at 400 °C in rev-vdW-DF2. Only bare C atoms and chains become graphite, so any other fragments can jam the face, and delay that by over 100 K.", "r²SCAN+rVV10": 698.0}, {"member": "Ru3(CO)12", "note": "None up to 923 K in rev-vdW-DF2, r²SCAN+rVV10, optB88-vdW and RPBE. Any metal from the precursor by itself grows at this compound face's rates, though it would soon cover the face, so such growth may be false. The precursor's carbon has no sink in the model's main runs, so any that stays shuts the face, and limits the growth by assumption. A lack of deposition by the precursor alone, or a window's upper end, is therefore no sign that it's stable. In the other limit, if its carbon can also become graphite with no barrier, which may be too easy, the precursor alone first goes on depositing at 425 °C in rev-vdW-DF2. Only bare C atoms and chains become graphite, so any other fragments can jam the face, and delay that by over 100 K."}, {"member": "RuCp2", "note": "None up to 923 K in RPBE. The precursor's carbon has no sink in the model's main runs, so any that stays shuts the face, and limits the growth by assumption. A lack of deposition by the precursor alone, or a window's upper end, is therefore no sign that it's stable. In the other limit, if its carbon can also become graphite with no barrier, which may be too easy, the precursor alone first goes on depositing at 525 °C in rev-vdW-DF2. Only bare C atoms and chains become graphite, so any other fragments can jam the face, and delay that by over 100 K.", "rev-vdW-DF2": 723.0, "r²SCAN+rVV10": 748.0, "optB88-vdW": 623.0}, {"member": "[RuCl2(CO)3]2", "note": "None up to 923 K in rev-vdW-DF2, r²SCAN+rVV10, optB88-vdW and RPBE. Any metal from the precursor by itself grows at this compound face's rates, though it would soon cover the face, so such growth may be false. The precursor's carbon has no sink in the model's main runs, so any that stays shuts the face, and limits the growth by assumption. A lack of deposition by the precursor alone, or a window's upper end, is therefore no sign that it's stable. In the other limit, if its carbon can also become graphite with no barrier, which may be too easy, the precursor alone first goes on depositing at 475 °C in rev-vdW-DF2. Only bare C atoms and chains become graphite, so any other fragments can jam the face, and delay that by over 100 K."}]}, {"quantity": "the lowest temperature at which the precursor by itself goes on depositing if its carbon can also become graphite with no barrier, in K", "methods_and_checks": ["Our own mean-field simulations of thermal ALD on one face of the film, every 25 °C from 50 to 650 °C, with rate constants from plane-wave DFT: rev-vdW-DF2's structures and vibrations, and each functional's single points. Doses are 10 Pa of the precursor for 2 s and 100 Pa of each co-reactant for 10 s. optB88-vdW is close kin to rev-vdW-DF2, and RPBE has no dispersion, which can give a molecule a false barrier to landing. The model has only the film's own surface and buries free carbon only where a quantity says so, so it can miss the decomposition that ends a real window. It assumes that by-products never return, so that an uphill cycle can run, that a dose of Si or B limits itself, and that just one layer of a compound film can react in a cycle, and mixes freely. It also assumes that H and a co-reactant's own species don't crowd the precursor's, though in DFT's layers they do. Many windows rest on that, so a note gives rev-vdW-DF2's value with shared crowding where it differs. Each cycle has its own list of steps, whose choice can change a carbon-bearing precursor's growth hundreds of times, and decide whether there is any. A full layer can jam, since a step's products need their whole size in it, which can give a false lack of growth. Growth can be very sensitive to those sizes: making one residue 7% smaller cut one cycle's a hundredfold, and giving fragments that differ only in H their own sizes, in place of one, moved some onsets by over 200 K, in several functionals alike. Growth counts as the film's where it's near its composition, the precursor doesn't go on depositing with its residues, and no one foreign solid stays favoured, with over one atom a nm² of its foreign elements on the face, through all the doses (in unlimited growth, the precursor's) of the last cycle, or of most of the last ones where they swing. One usually is after some dose, so a real film may be impure. Growth doesn't count as self-limited where a longer dose of the precursor, or of a co-reactant with Al or Zn, was found to raise the deposit steeply, to several layers. All four functionals put every checked deposition from a halide, a carbonyl or RuO4 too far uphill, by about half of its enthalpy's mean size, so a lack of growth, or etching, may be false even where they agree. This model missed our pass mark against published processes (70% of each outcome right, and temperatures within 50 K, better than guessing their median and 75% in order). So did an earlier version, whose cases guided its changes. It ran at its own doses, on flat faces, and is fitted to no case, but wasn't built blind to any. Growth counted, self-limited or not, at any temperature that the paper tried, unless one foreign solid stayed favoured. The figures are rev-vdW-DF2's. Its new cases are too few for a pass. Of 6 processes that grew the metal, it grew it in 3, but all of those are just old cases with one more dose. In 6 that grew an oxide or a nitride, it grew no metal, but nothing else either. For 7 precursors, its temperatures of decomposition were a mean 219 K from the published ones (42% of the absolute temperature; +162 K with its sign), or 120 K (23%; +40 K) if their carbon can become graphite, against 85 K for guessing their median. Many of the published ones are only upper bounds, and one is disputed. On the old cases, which are no test of the changes, it grew the metal in 19 of the 24 that did (RPBE in 4, and rev-vdW-DF2 in 2 if every adsorbate crowds every other), and wrongly in 3 of the 11 that didn't. It was off by 78 K (16%; +58 K) in 18 lowest reported temperatures of growth, against 47 K for guessing, and by 267 K (50%; +255 K) in 8 of decomposition, or 126 K (24%; +37 K) with graphite, against 86 K. Temperatures outside 50 to 650 °C count as those ends, and without graphite 9 of the 15 precursors didn't decompose below 650 °C. Most of the processes that grew the metal burn the ligands of Ru, Rh or Ir, and none confirms the model's growth from a chloride, or of a silicide or an aluminide. The model also missed our pass mark on published processes for Co, Cu, Ni, Pt, W and four nitrides, with no silicide or aluminide among them. They were listed beforehand, but the model was then changed after runs on closely related cycles, and a few weren't calculated. In rev-vdW-DF2 it grew the metal in 13 of 15 that did (7 if every adsorbate crowds every other, and 4 in RPBE), though two of those were only a Cu precursor's own decomposition. The count stayed at 13 until more of nitrogen's steps were added, which made it 14, but that came after these results had been seen, so the gain is no test. It grew the metal in just 2 of 12 more that had been set aside as poorer tests. It grew a conducting nitride in 2 of 10 that did, and only from 450 °C. Of 28 that gave an oxide, another nitride or nothing, it wrongly grew the conductor in 11 (4 with that crowding), and nothing in 14. With O₂ or O₃ as the only co-reactant, all 12 processes of Co, Cu, Ni and W really gave oxides, but it gave the metal in 7. It was off by a mean 122 K (23% of the absolute temperature; +89 K with its sign) in 11 lowest reported temperatures of growth, most of all on the nitrides, against 79 K for guessing their median. In 11 temperatures of decomposition, many only bounds and none on Cu or Ni, it was off by 264 K (51%; +264 K), or 135 K (26%; +84 K) with graphite, against 66 K. Those figures count as 650 °C the 2 that didn't grow below that, and the 7 that didn't decompose (1 with graphite)."], "members": [{"member": "Ru(C6H6)(chd)", "note": "No temperature can be given in r²SCAN+rVV10 and RPBE. Any metal from the precursor by itself grows at this compound face's rates, though it would soon cover the face, so such growth may be false. The precursor's carbon has no sink in the model's main runs, so any that stays shuts the face, and limits the growth by assumption. A lack of deposition by the precursor alone, or a window's upper end, is therefore no sign that it's stable. In the other limit, if its carbon can also become graphite with no barrier, which may be too easy, the precursor alone first goes on depositing at 475 °C in rev-vdW-DF2. Only bare C atoms and chains become graphite, so any other fragments can jam the face, and delay that by over 100 K.", "rev-vdW-DF2": 748.0, "optB88-vdW": 723.0}, {"member": "Ru(CO)5", "note": "Any metal from the precursor by itself grows at this compound face's rates, though it would soon cover the face, so such growth may be false. The precursor's carbon has no sink in the model's main runs, so any that stays shuts the face, and limits the growth by assumption. A lack of deposition by the precursor alone, or a window's upper end, is therefore no sign that it's stable. In the other limit, if its carbon can also become graphite with no barrier, which may be too easy, the precursor alone first goes on depositing at 425 °C in rev-vdW-DF2. Only bare C atoms and chains become graphite, so any other fragments can jam the face, and delay that by over 100 K.", "rev-vdW-DF2": 698.0, "r²SCAN+rVV10": 773.0, "optB88-vdW": 698.0, "RPBE": 798.0}, {"member": "Ru(EtCp)2", "note": "No temperature can be given in rev-vdW-DF2, r²SCAN+rVV10, optB88-vdW and RPBE. Its outcome depends on steps whose tops weren't found. The precursor's carbon has no sink in the model's main runs, so any that stays shuts the face, and limits the growth by assumption. A lack of deposition by the precursor alone, or a window's upper end, is therefore no sign that it's stable. In the other limit, if its carbon can also become graphite with no barrier, which may be too easy, the precursor alone still stops up to 650 °C in rev-vdW-DF2. Other residues, or fragments that don't reach bare C, can still shut the face, so that is no sign of stability either."}, {"member": "Ru(Me-amd)2(CO)2", "note": "No temperature can be given in RPBE. Its outcome depends on steps whose tops weren't found. Any metal from the precursor by itself grows at this compound face's rates, though it would soon cover the face, so such growth may be false. As the precursor lands, a ligand already lets go of much of its hold on the metal, so its binding includes that, and its first barriers aren't those of the whole molecule. Whether a search finds such a form is partly chance, and can make similar precursors' binding differ by over 2 eV. The precursor's carbon has no sink in the model's main runs, so any that stays shuts the face, and limits the growth by assumption. A lack of deposition by the precursor alone, or a window's upper end, is therefore no sign that it's stable. In the other limit, if its carbon can also become graphite with no barrier, which may be too easy, the precursor alone first goes on depositing at 400 °C in rev-vdW-DF2. Only bare C atoms and chains become graphite, so any other fragments can jam the face, and delay that by over 100 K.", "rev-vdW-DF2": 673.0, "r²SCAN+rVV10": 723.0, "optB88-vdW": 698.0}, {"member": "Ru(acac)2(CO)2", "note": "No temperature can be given in rev-vdW-DF2, r²SCAN+rVV10 and optB88-vdW. As the precursor lands, a ligand already lets go of much of its hold on the metal, so its binding includes that, and its first barriers aren't those of the whole molecule. Whether a search finds such a form is partly chance, and can make similar precursors' binding differ by over 2 eV. The precursor's carbon has no sink in the model's main runs, so any that stays shuts the face, and limits the growth by assumption. A lack of deposition by the precursor alone, or a window's upper end, is therefore no sign that it's stable. In the other limit, if its carbon can also become graphite with no barrier, which may be too easy, the precursor alone still stops up to 650 °C in rev-vdW-DF2. Other residues, or fragments that don't reach bare C, can still shut the face, so that is no sign of stability either. Near or below the simulated amounts of O*, DFT's layers rebuild the face or react, so their saturation is unsure, and a real face may go on reacting.", "RPBE": 898.0}, {"member": "Ru(acac)3", "note": "No temperature can be given in rev-vdW-DF2, r²SCAN+rVV10, optB88-vdW and RPBE. With shared crowding, 923 K. The precursor's carbon has no sink in the model's main runs, so any that stays shuts the face, and limits the growth by assumption. A lack of deposition by the precursor alone, or a window's upper end, is therefore no sign that it's stable. In the other limit, if its carbon can also become graphite with no barrier, which may be too easy, the precursor alone still stops up to 650 °C in rev-vdW-DF2. Other residues, or fragments that don't reach bare C, can still shut the face, so that is no sign of stability either. Near or below the simulated amounts of O*, DFT's layers rebuild the face or react, so their saturation is unsure, and a real face may go on reacting."}, {"member": "Ru(chd)(CO)3", "note": "No temperature can be given in RPBE. Any metal from the precursor by itself grows at this compound face's rates, though it would soon cover the face, so such growth may be false. The precursor's carbon has no sink in the model's main runs, so any that stays shuts the face, and limits the growth by assumption. A lack of deposition by the precursor alone, or a window's upper end, is therefore no sign that it's stable. In the other limit, if its carbon can also become graphite with no barrier, which may be too easy, the precursor alone first goes on depositing at 425 °C in rev-vdW-DF2. Only bare C atoms and chains become graphite, so any other fragments can jam the face, and delay that by over 100 K.", "rev-vdW-DF2": 698.0, "r²SCAN+rVV10": 773.0, "optB88-vdW": 698.0}, {"member": "Ru(dmbd)(CO)3", "note": "No temperature can be given in RPBE. Any metal from the precursor by itself grows at this compound face's rates, though it would soon cover the face, so such growth may be false. The precursor's carbon has no sink in the model's main runs, so any that stays shuts the face, and limits the growth by assumption. A lack of deposition by the precursor alone, or a window's upper end, is therefore no sign that it's stable. In the other limit, if its carbon can also become graphite with no barrier, which may be too easy, the precursor alone first goes on depositing at 425 °C in rev-vdW-DF2. Only bare C atoms and chains become graphite, so any other fragments can jam the face, and delay that by over 100 K.", "rev-vdW-DF2": 698.0, "r²SCAN+rVV10": 773.0, "optB88-vdW": 698.0}, {"member": "Ru(tmm)(CO)3", "note": "With shared crowding, 698 K. Any metal from the precursor by itself grows at this compound face's rates, though it would soon cover the face, so such growth may be false. The precursor's carbon has no sink in the model's main runs, so any that stays shuts the face, and limits the growth by assumption. A lack of deposition by the precursor alone, or a window's upper end, is therefore no sign that it's stable. In the other limit, if its carbon can also become graphite with no barrier, which may be too easy, the precursor alone first goes on depositing at 400 °C in rev-vdW-DF2. Only bare C atoms and chains become graphite, so any other fragments can jam the face, and delay that by over 100 K.", "rev-vdW-DF2": 673.0, "r²SCAN+rVV10": 698.0, "optB88-vdW": 698.0, "RPBE": 823.0}, {"member": "Ru3(CO)12", "note": "Any metal from the precursor by itself grows at this compound face's rates, though it would soon cover the face, so such growth may be false. The precursor's carbon has no sink in the model's main runs, so any that stays shuts the face, and limits the growth by assumption. A lack of deposition by the precursor alone, or a window's upper end, is therefore no sign that it's stable. In the other limit, if its carbon can also become graphite with no barrier, which may be too easy, the precursor alone first goes on depositing at 425 °C in rev-vdW-DF2. Only bare C atoms and chains become graphite, so any other fragments can jam the face, and delay that by over 100 K.", "rev-vdW-DF2": 698.0, "r²SCAN+rVV10": 773.0, "optB88-vdW": 698.0, "RPBE": 798.0}, {"member": "RuCp2", "note": "No temperature can be given in RPBE. The precursor's carbon has no sink in the model's main runs, so any that stays shuts the face, and limits the growth by assumption. A lack of deposition by the precursor alone, or a window's upper end, is therefore no sign that it's stable. In the other limit, if its carbon can also become graphite with no barrier, which may be too easy, the precursor alone first goes on depositing at 525 °C in rev-vdW-DF2. Only bare C atoms and chains become graphite, so any other fragments can jam the face, and delay that by over 100 K.", "rev-vdW-DF2": 798.0, "r²SCAN+rVV10": 848.0, "optB88-vdW": 748.0}, {"member": "[RuCl2(CO)3]2", "note": "Any metal from the precursor by itself grows at this compound face's rates, though it would soon cover the face, so such growth may be false. The precursor's carbon has no sink in the model's main runs, so any that stays shuts the face, and limits the growth by assumption. A lack of deposition by the precursor alone, or a window's upper end, is therefore no sign that it's stable. In the other limit, if its carbon can also become graphite with no barrier, which may be too easy, the precursor alone first goes on depositing at 475 °C in rev-vdW-DF2. Only bare C atoms and chains become graphite, so any other fragments can jam the face, and delay that by over 100 K.", "rev-vdW-DF2": 748.0, "r²SCAN+rVV10": 798.0, "optB88-vdW": 798.0, "RPBE": 848.0}], "agreement": {"margin": 25.0, "all methods but RPBE": {"on_each_member's_sign": {"agree": 9, "disagree": 0}, "on_each_pair's_order": {"agree": 8, "disagree": 1, "too_close_to_tell": 27}}, "all methods": {"on_each_member's_sign": {"agree": 9, "disagree": 0}, "on_each_pair's_order": {"agree": 7, "disagree": 1, "too_close_to_tell": 28}}, "optB88-vdW against rev-vdW-DF2": {"on_each_member's_sign": {"agree": 9, "disagree": 0}, "on_each_pair's_order": {"agree": 12, "disagree": 1, "too_close_to_tell": 23}, "mean_difference": 2.78, "mean_absolute_difference_as_percent_of_the_mean_size": 2.7, "mean_absolute_difference_in_changes_between_members_as_percent_of_their_mean_size": 72.7}, "r²SCAN+rVV10 against rev-vdW-DF2": {"on_each_member's_sign": {"agree": 8, "disagree": 0}, "on_each_pair's_order": {"agree": 9, "disagree": 0, "too_close_to_tell": 19}, "mean_difference": 59.4, "mean_absolute_difference_as_percent_of_the_mean_size": 8.4, "mean_absolute_difference_in_changes_between_members_as_percent_of_their_mean_size": 46.0}, "RPBE against rev-vdW-DF2": {"on_each_member's_sign": {"agree": 4, "disagree": 0}, "on_each_pair's_order": {"agree": 2, "disagree": 0, "too_close_to_tell": 4}, "mean_difference": 112.0, "mean_absolute_difference_as_percent_of_the_mean_size": 16.0, "mean_absolute_difference_in_changes_between_members_as_percent_of_their_mean_size": 66.7}}}, {"quantity": "the width of the film's window of self-limited growth up to 400 °C, in K (25 for each temperature in it)", "methods_and_checks": ["Our own mean-field simulations of thermal ALD on one face of the film, every 25 °C from 50 to 650 °C, with rate constants from plane-wave DFT: rev-vdW-DF2's structures and vibrations, and each functional's single points. Doses are 10 Pa of the precursor for 2 s and 100 Pa of each co-reactant for 10 s. optB88-vdW is close kin to rev-vdW-DF2, and RPBE has no dispersion, which can give a molecule a false barrier to landing. The model has only the film's own surface and buries free carbon only where a quantity says so, so it can miss the decomposition that ends a real window. It assumes that by-products never return, so that an uphill cycle can run, that a dose of Si or B limits itself, and that just one layer of a compound film can react in a cycle, and mixes freely. It also assumes that H and a co-reactant's own species don't crowd the precursor's, though in DFT's layers they do. Many windows rest on that, so a note gives rev-vdW-DF2's value with shared crowding where it differs. Each cycle has its own list of steps, whose choice can change a carbon-bearing precursor's growth hundreds of times, and decide whether there is any. A full layer can jam, since a step's products need their whole size in it, which can give a false lack of growth. Growth can be very sensitive to those sizes: making one residue 7% smaller cut one cycle's a hundredfold, and giving fragments that differ only in H their own sizes, in place of one, moved some onsets by over 200 K, in several functionals alike. Growth counts as the film's where it's near its composition, the precursor doesn't go on depositing with its residues, and no one foreign solid stays favoured, with over one atom a nm² of its foreign elements on the face, through all the doses (in unlimited growth, the precursor's) of the last cycle, or of most of the last ones where they swing. One usually is after some dose, so a real film may be impure. Growth doesn't count as self-limited where a longer dose of the precursor, or of a co-reactant with Al or Zn, was found to raise the deposit steeply, to several layers. All four functionals put every checked deposition from a halide, a carbonyl or RuO4 too far uphill, by about half of its enthalpy's mean size, so a lack of growth, or etching, may be false even where they agree. This model missed our pass mark against published processes (70% of each outcome right, and temperatures within 50 K, better than guessing their median and 75% in order). So did an earlier version, whose cases guided its changes. It ran at its own doses, on flat faces, and is fitted to no case, but wasn't built blind to any. Growth counted, self-limited or not, at any temperature that the paper tried, unless one foreign solid stayed favoured. The figures are rev-vdW-DF2's. Its new cases are too few for a pass. Of 6 processes that grew the metal, it grew it in 3, but all of those are just old cases with one more dose. In 6 that grew an oxide or a nitride, it grew no metal, but nothing else either. For 7 precursors, its temperatures of decomposition were a mean 219 K from the published ones (42% of the absolute temperature; +162 K with its sign), or 120 K (23%; +40 K) if their carbon can become graphite, against 85 K for guessing their median. Many of the published ones are only upper bounds, and one is disputed. On the old cases, which are no test of the changes, it grew the metal in 19 of the 24 that did (RPBE in 4, and rev-vdW-DF2 in 2 if every adsorbate crowds every other), and wrongly in 3 of the 11 that didn't. It was off by 78 K (16%; +58 K) in 18 lowest reported temperatures of growth, against 47 K for guessing, and by 267 K (50%; +255 K) in 8 of decomposition, or 126 K (24%; +37 K) with graphite, against 86 K. Temperatures outside 50 to 650 °C count as those ends, and without graphite 9 of the 15 precursors didn't decompose below 650 °C. Most of the processes that grew the metal burn the ligands of Ru, Rh or Ir, and none confirms the model's growth from a chloride, or of a silicide or an aluminide. The model also missed our pass mark on published processes for Co, Cu, Ni, Pt, W and four nitrides, with no silicide or aluminide among them. They were listed beforehand, but the model was then changed after runs on closely related cycles, and a few weren't calculated. In rev-vdW-DF2 it grew the metal in 13 of 15 that did (7 if every adsorbate crowds every other, and 4 in RPBE), though two of those were only a Cu precursor's own decomposition. The count stayed at 13 until more of nitrogen's steps were added, which made it 14, but that came after these results had been seen, so the gain is no test. It grew the metal in just 2 of 12 more that had been set aside as poorer tests. It grew a conducting nitride in 2 of 10 that did, and only from 450 °C. Of 28 that gave an oxide, another nitride or nothing, it wrongly grew the conductor in 11 (4 with that crowding), and nothing in 14. With O₂ or O₃ as the only co-reactant, all 12 processes of Co, Cu, Ni and W really gave oxides, but it gave the metal in 7. It was off by a mean 122 K (23% of the absolute temperature; +89 K with its sign) in 11 lowest reported temperatures of growth, most of all on the nitrides, against 79 K for guessing their median. In 11 temperatures of decomposition, many only bounds and none on Cu or Ni, it was off by 264 K (51%; +264 K), or 135 K (26%; +84 K) with graphite, against 66 K. Those figures count as 650 °C the 2 that didn't grow below that, and the 7 that didn't decompose (1 with graphite)."], "members": [{"member": "Ru(C6H6)(chd)", "note": "Any metal from the precursor by itself grows at this compound face's rates, though it would soon cover the face, so such growth may be false. The precursor's carbon has no sink in the model's main runs, so any that stays shuts the face, and limits the growth by assumption. A lack of deposition by the precursor alone, or a window's upper end, is therefore no sign that it's stable. In the other limit, if its carbon can also become graphite with no barrier, which may be too easy, the precursor alone first goes on depositing at 475 °C in rev-vdW-DF2. Only bare C atoms and chains become graphite, so any other fragments can jam the face, and delay that by over 100 K.", "rev-vdW-DF2": 0.0, "r²SCAN+rVV10": 0.0, "optB88-vdW": 0.0, "RPBE": 0.0}, {"member": "Ru(CO)5", "note": "Any metal from the precursor by itself grows at this compound face's rates, though it would soon cover the face, so such growth may be false. The precursor's carbon has no sink in the model's main runs, so any that stays shuts the face, and limits the growth by assumption. A lack of deposition by the precursor alone, or a window's upper end, is therefore no sign that it's stable. In the other limit, if its carbon can also become graphite with no barrier, which may be too easy, the precursor alone first goes on depositing at 425 °C in rev-vdW-DF2. Only bare C atoms and chains become graphite, so any other fragments can jam the face, and delay that by over 100 K.", "rev-vdW-DF2": 0.0, "r²SCAN+rVV10": 0.0, "optB88-vdW": 0.0, "RPBE": 0.0}, {"member": "Ru(EtCp)2", "note": "Its outcome depends on steps whose tops weren't found. The precursor's carbon has no sink in the model's main runs, so any that stays shuts the face, and limits the growth by assumption. A lack of deposition by the precursor alone, or a window's upper end, is therefore no sign that it's stable. In the other limit, if its carbon can also become graphite with no barrier, which may be too easy, the precursor alone still stops up to 650 °C in rev-vdW-DF2. Other residues, or fragments that don't reach bare C, can still shut the face, so that is no sign of stability either.", "rev-vdW-DF2": 0.0, "r²SCAN+rVV10": 0.0, "optB88-vdW": 0.0, "RPBE": 0.0}, {"member": "Ru(Me-amd)2(CO)2", "note": "Its outcome depends on steps whose tops weren't found. Any metal from the precursor by itself grows at this compound face's rates, though it would soon cover the face, so such growth may be false. As the precursor lands, a ligand already lets go of much of its hold on the metal, so its binding includes that, and its first barriers aren't those of the whole molecule. Whether a search finds such a form is partly chance, and can make similar precursors' binding differ by over 2 eV. The precursor's carbon has no sink in the model's main runs, so any that stays shuts the face, and limits the growth by assumption. A lack of deposition by the precursor alone, or a window's upper end, is therefore no sign that it's stable. In the other limit, if its carbon can also become graphite with no barrier, which may be too easy, the precursor alone first goes on depositing at 400 °C in rev-vdW-DF2. Only bare C atoms and chains become graphite, so any other fragments can jam the face, and delay that by over 100 K.", "rev-vdW-DF2": 0.0, "r²SCAN+rVV10": 0.0, "optB88-vdW": 0.0, "RPBE": 0.0}, {"member": "Ru(acac)2(CO)2", "note": "As the precursor lands, a ligand already lets go of much of its hold on the metal, so its binding includes that, and its first barriers aren't those of the whole molecule. Whether a search finds such a form is partly chance, and can make similar precursors' binding differ by over 2 eV. The precursor's carbon has no sink in the model's main runs, so any that stays shuts the face, and limits the growth by assumption. A lack of deposition by the precursor alone, or a window's upper end, is therefore no sign that it's stable. In the other limit, if its carbon can also become graphite with no barrier, which may be too easy, the precursor alone still stops up to 650 °C in rev-vdW-DF2. Other residues, or fragments that don't reach bare C, can still shut the face, so that is no sign of stability either. Near or below the simulated amounts of O*, DFT's layers rebuild the face or react, so their saturation is unsure, and a real face may go on reacting.", "rev-vdW-DF2": 0.0, "r²SCAN+rVV10": 0.0, "optB88-vdW": 0.0, "RPBE": 0.0}, {"member": "Ru(acac)3", "note": "The precursor's carbon has no sink in the model's main runs, so any that stays shuts the face, and limits the growth by assumption. A lack of deposition by the precursor alone, or a window's upper end, is therefore no sign that it's stable. In the other limit, if its carbon can also become graphite with no barrier, which may be too easy, the precursor alone still stops up to 650 °C in rev-vdW-DF2. Other residues, or fragments that don't reach bare C, can still shut the face, so that is no sign of stability either. Near or below the simulated amounts of O*, DFT's layers rebuild the face or react, so their saturation is unsure, and a real face may go on reacting.", "rev-vdW-DF2": 0.0, "r²SCAN+rVV10": 0.0, "optB88-vdW": 0.0, "RPBE": 0.0}, {"member": "Ru(chd)(CO)3", "note": "Any metal from the precursor by itself grows at this compound face's rates, though it would soon cover the face, so such growth may be false. The precursor's carbon has no sink in the model's main runs, so any that stays shuts the face, and limits the growth by assumption. A lack of deposition by the precursor alone, or a window's upper end, is therefore no sign that it's stable. In the other limit, if its carbon can also become graphite with no barrier, which may be too easy, the precursor alone first goes on depositing at 425 °C in rev-vdW-DF2. Only bare C atoms and chains become graphite, so any other fragments can jam the face, and delay that by over 100 K.", "rev-vdW-DF2": 0.0, "r²SCAN+rVV10": 0.0, "optB88-vdW": 0.0, "RPBE": 0.0}, {"member": "Ru(dmbd)(CO)3", "note": "Any metal from the precursor by itself grows at this compound face's rates, though it would soon cover the face, so such growth may be false. The precursor's carbon has no sink in the model's main runs, so any that stays shuts the face, and limits the growth by assumption. A lack of deposition by the precursor alone, or a window's upper end, is therefore no sign that it's stable. In the other limit, if its carbon can also become graphite with no barrier, which may be too easy, the precursor alone first goes on depositing at 425 °C in rev-vdW-DF2. Only bare C atoms and chains become graphite, so any other fragments can jam the face, and delay that by over 100 K.", "rev-vdW-DF2": 0.0, "r²SCAN+rVV10": 0.0, "optB88-vdW": 0.0, "RPBE": 0.0}, {"member": "Ru(tmm)(CO)3", "note": "Any metal from the precursor by itself grows at this compound face's rates, though it would soon cover the face, so such growth may be false. The precursor's carbon has no sink in the model's main runs, so any that stays shuts the face, and limits the growth by assumption. A lack of deposition by the precursor alone, or a window's upper end, is therefore no sign that it's stable. In the other limit, if its carbon can also become graphite with no barrier, which may be too easy, the precursor alone first goes on depositing at 400 °C in rev-vdW-DF2. Only bare C atoms and chains become graphite, so any other fragments can jam the face, and delay that by over 100 K. No calculated solid limits how fast AlHCl2 can leave, so that volatility is assumed. Growth counts as self-limited at 425 °C in r²SCAN+rVV10, though it's unlimited at a lower temperature. Only thresholds tell the two apart, so it may still rise in step with the dose.", "rev-vdW-DF2": 0.0, "r²SCAN+rVV10": 0.0, "optB88-vdW": 0.0, "RPBE": 0.0}, {"member": "Ru3(CO)12", "note": "Any metal from the precursor by itself grows at this compound face's rates, though it would soon cover the face, so such growth may be false. The precursor's carbon has no sink in the model's main runs, so any that stays shuts the face, and limits the growth by assumption. A lack of deposition by the precursor alone, or a window's upper end, is therefore no sign that it's stable. In the other limit, if its carbon can also become graphite with no barrier, which may be too easy, the precursor alone first goes on depositing at 425 °C in rev-vdW-DF2. Only bare C atoms and chains become graphite, so any other fragments can jam the face, and delay that by over 100 K.", "rev-vdW-DF2": 0.0, "r²SCAN+rVV10": 0.0, "optB88-vdW": 0.0, "RPBE": 0.0}, {"member": "RuCl4", "note": "Any metal from the precursor by itself grows at this compound face's rates, though it would soon cover the face, so such growth may be false. RuCl3 (which is assumed to be as volatile as RuI3) leaves as fast as its vapour pressure in the model allows at 400 to 600 °C in rev-vdW-DF2; 350 to 600 °C in r²SCAN+rVV10; 425 to 650 °C in optB88-vdW. That rate is an upper bound, and the pressure can be several powers of ten off, so any etching, onset or end of growth there is unsure. Each functional takes free RuCl4 at its own lowest spin, with 0 unpaired electrons in rev-vdW-DF2, but 4 in r²SCAN+rVV10. On the face they all began from rev-vdW-DF2's spin, so one that favours another may bind it too weakly, by up to several tenths of an eV. Growth counts as self-limited at 525 to 650 °C in r²SCAN+rVV10, though it's unlimited at a lower temperature. Only thresholds tell the two apart, so it may still rise in step with the dose. ", "rev-vdW-DF2": 0.0, "r²SCAN+rVV10": 0.0, "optB88-vdW": 0.0, "RPBE": 0.0}, {"member": "RuCp2", "note": "The precursor's carbon has no sink in the model's main runs, so any that stays shuts the face, and limits the growth by assumption. A lack of deposition by the precursor alone, or a window's upper end, is therefore no sign that it's stable. In the other limit, if its carbon can also become graphite with no barrier, which may be too easy, the precursor alone first goes on depositing at 525 °C in rev-vdW-DF2. Only bare C atoms and chains become graphite, so any other fragments can jam the face, and delay that by over 100 K.", "rev-vdW-DF2": 0.0, "r²SCAN+rVV10": 0.0, "optB88-vdW": 0.0, "RPBE": 0.0}, {"member": "RuF5", "note": "AlF or AlF3 or RuF4 (which is assumed to be as volatile as RhF4) leaves as fast as its vapour pressure in the model allows at 375 °C in rev-vdW-DF2; 150 to 175 and 475 to 525 °C in r²SCAN+rVV10; 150 to 175 and 425 °C in optB88-vdW. That rate is an upper bound, and the pressure can be several powers of ten off, so any etching, onset or end of growth there is unsure. Up to 400 °C the film is etched as RuCl3 (which is assumed to be as volatile as RuI3) in only some functionals (400 °C in RPBE), so that may be their error. Near or below the simulated amounts of F*, DFT's layers rebuild the face or react, so their saturation is unsure, and a real face may go on reacting.", "rev-vdW-DF2": 0.0, "r²SCAN+rVV10": 0.0, "optB88-vdW": 0.0, "RPBE": 0.0}, {"member": "RuH2(PF3)4", "note": "Any metal from the precursor by itself grows at this compound face's rates, though it would soon cover the face, so such growth may be false. AlF3 leaves as fast as its vapour pressure in the model allows at 425 °C in optB88-vdW. That rate is an upper bound, and the pressure can be several powers of ten off, so any etching, onset or end of growth there is unsure.", "rev-vdW-DF2": 0.0, "r²SCAN+rVV10": 0.0, "optB88-vdW": 0.0, "RPBE": 0.0}, {"member": "RuO4", "note": "RuO3 leaves as fast as its vapour pressure in the model allows at 425 to 475 °C in rev-vdW-DF2; 650 °C in r²SCAN+rVV10. That rate is an upper bound, and the pressure can be several powers of ten off, so any etching, onset or end of growth there is unsure. Near or below the simulated amounts of O*, DFT's layers rebuild the face or react, so their saturation is unsure, and a real face may go on reacting.", "rev-vdW-DF2": 0.0, "r²SCAN+rVV10": 0.0, "optB88-vdW": 0.0, "RPBE": 0.0}, {"member": "[RuCl2(CO)3]2", "note": "Any metal from the precursor by itself grows at this compound face's rates, though it would soon cover the face, so such growth may be false. The precursor's carbon has no sink in the model's main runs, so any that stays shuts the face, and limits the growth by assumption. A lack of deposition by the precursor alone, or a window's upper end, is therefore no sign that it's stable. In the other limit, if its carbon can also become graphite with no barrier, which may be too easy, the precursor alone first goes on depositing at 475 °C in rev-vdW-DF2. Only bare C atoms and chains become graphite, so any other fragments can jam the face, and delay that by over 100 K.", "rev-vdW-DF2": 0.0, "r²SCAN+rVV10": 0.0, "optB88-vdW": 0.0, "RPBE": 0.0}], "agreement": {"margin": 25.0, "all methods but RPBE": {"on_each_member's_sign": {"agree": 0, "disagree": 0, "too_close_to_tell": 16}, "on_each_pair's_order": {"agree": 0, "disagree": 0, "too_close_to_tell": 120}}, "all methods": {"on_each_member's_sign": {"agree": 0, "disagree": 0, "too_close_to_tell": 16}, "on_each_pair's_order": {"agree": 0, "disagree": 0, "too_close_to_tell": 120}}, "r²SCAN+rVV10 against rev-vdW-DF2": {"on_each_member's_sign": {"agree": 0, "disagree": 0, "too_close_to_tell": 16}, "on_each_pair's_order": {"agree": 0, "disagree": 0, "too_close_to_tell": 120}, "mean_difference": 0.0, "mean_absolute_difference_as_percent_of_the_mean_size": null, "mean_absolute_difference_in_changes_between_members_as_percent_of_their_mean_size": null}, "optB88-vdW against rev-vdW-DF2": {"on_each_member's_sign": {"agree": 0, "disagree": 0, "too_close_to_tell": 16}, "on_each_pair's_order": {"agree": 0, "disagree": 0, "too_close_to_tell": 120}, "mean_difference": 0.0, "mean_absolute_difference_as_percent_of_the_mean_size": null, "mean_absolute_difference_in_changes_between_members_as_percent_of_their_mean_size": null}, "RPBE against rev-vdW-DF2": {"on_each_member's_sign": {"agree": 0, "disagree": 0, "too_close_to_tell": 16}, "on_each_pair's_order": {"agree": 0, "disagree": 0, "too_close_to_tell": 120}, "mean_difference": 0.0, "mean_absolute_difference_as_percent_of_the_mean_size": null, "mean_absolute_difference_in_changes_between_members_as_percent_of_their_mean_size": null}}}]}